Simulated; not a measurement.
{"series": "Wet etching by HF with H₃PO₄, with 3 further water molecules: Si(OH)₂ in a ring of O and SiH₂", "what_changes": "the ring's size", "about": "These values are gathered from the members' own records, and the series may have further members that aren't given here. A pair of members is compared in the methods that have both. The methods disagree on it if two put it in opposite orders, each by more than any stated margin, and it's otherwise too close to tell if one is within that margin. Signs are counted likewise. A percentage is null where the mean size is within the margin. Agreement between methods doesn't show that they're right.", "quantities": [{"quantity": "the free-energy barrier at 25 °C, in kJ/mol, as the largest rise from the separate reactants, their complex or an intermediate", "methods_and_checks": ["Each cluster is a free molecule, whose name gives the bond that breaks after a dash, or as atoms 1 and 2 of its SMILES, and one step's rate isn't a film's etch rate. The functionals' values are def2-TZVPD single points by PySCF 2.15.1, in SMD water unless another continuum is named, on B3LYP-D4's structures, which a learned potential proposed, and with B3LYP-D4's vibrations. Any CCSD(T) is Psi4 1.11's DLPNO, with MP2's correction to the basis limit and ωB97M-V's solvation. The separate reactants are the cluster alone, and the etchant with its waters, each at 1 mol/L but for water, which is pure. Every method's barrier is along the path whose top is the lowest found by ωB97M-V, though it may start from a minimum beside that path, and every method's highest free energy is on that same path, which needn't be the lowest by the other methods. These calculations missed their check against measurements. ωB97M-V's barriers are 13 kJ/mol (17%) off on average for molecules in water, and order 49 of 53 clearly different pairs rightly, but its differences are about as far off as the measured ones are large. Against films' etch rates it's 27 kJ/mol (30%) off for Si, Ge and their compounds, and 44 (54%) too low for metals' oxides. It orders only 24 of 35 clear pairs of films rightly, and wrongly makes nitride faster than silica in dilute HF, and Ge slower than Si in H₂O₂.", "The etchant's parts start together, and the cost of bringing them together from a dilute bath is left out."], "members": [{"member": "Si(OH)₂–O in the ring Si(OH)₂O(SiH₂O)", "note": "Associative. Its zero leaves out the coming together of HF and H₃PO₄ from a dilute bath, whose free energy is +3 kJ/mol by ωB97M-V at 1 mol/L, from three waters round each. Its record lists a doubt.", "ωB97M-V": 22.3, "PBE0-D3(BJ)": 21.3, "r²SCAN-D4": 13.6, "LC-ωPBE-D3(BJ)": 22.4, "ωB97M-V in C-PCM": 22.9}, {"member": "Si(OH)₂–O in the ring Si(OH)₂O(SiH₂O)₂", "note": "Associative. Its zero leaves out the coming together of HF and H₃PO₄ from a dilute bath, whose free energy is +3 kJ/mol by ωB97M-V at 1 mol/L, from three waters round each.", "ωB97M-V": 52.4, "PBE0-D3(BJ)": 52.7, "r²SCAN-D4": 45.9, "LC-ωPBE-D3(BJ)": 52.1, "ωB97M-V in C-PCM": 60.6}, {"member": "Si(OH)₂–O in the ring Si(OH)₂O(SiH₂O)₃", "note": "Associative. Its zero leaves out the coming together of HF and H₃PO₄ from a dilute bath, whose free energy is +3 kJ/mol by ωB97M-V at 1 mol/L, from three waters round each.", "ωB97M-V": 56.3, "PBE0-D3(BJ)": 59.9, "r²SCAN-D4": 50.8, "LC-ωPBE-D3(BJ)": 58.0, "ωB97M-V in C-PCM": 65.5}, {"member": "Si(OH)₂–O in the ring Si(OH)₂O(SiH₂O)₄", "note": "Associative. Its zero leaves out the coming together of HF and H₃PO₄ from a dilute bath, whose free energy is +3 kJ/mol by ωB97M-V at 1 mol/L, from three waters round each.", "ωB97M-V": 44.4, "PBE0-D3(BJ)": 46.4, "r²SCAN-D4": 36.5, "LC-ωPBE-D3(BJ)": 44.6, "ωB97M-V in C-PCM": 46.9}], "agreement": {"margin": 4.0, "all methods": {"on_each_member's_sign": {"agree": 4, "disagree": 0}, "on_each_pair's_order": {"agree": 5, "disagree": 0, "too_close_to_tell": 1}}, "PBE0-D3(BJ) against ωB97M-V": {"on_each_member's_sign": {"agree": 4, "disagree": 0}, "on_each_pair's_order": {"agree": 5, "disagree": 0, "too_close_to_tell": 1}, "mean_difference": 1.23, "mean_absolute_difference_as_percent_of_the_mean_size": 3.9, "mean_absolute_difference_in_changes_between_members_as_percent_of_their_mean_size": 14.1}, "r²SCAN-D4 against ωB97M-V": {"on_each_member's_sign": {"agree": 4, "disagree": 0}, "on_each_pair's_order": {"agree": 5, "disagree": 0, "too_close_to_tell": 1}, "mean_difference": -7.15, "mean_absolute_difference_as_percent_of_the_mean_size": 16.3, "mean_absolute_difference_in_changes_between_members_as_percent_of_their_mean_size": 10.0}, "LC-ωPBE-D3(BJ) against ωB97M-V": {"on_each_member's_sign": {"agree": 4, "disagree": 0}, "on_each_pair's_order": {"agree": 5, "disagree": 0, "too_close_to_tell": 1}, "mean_difference": 0.425, "mean_absolute_difference_as_percent_of_the_mean_size": 1.3, "mean_absolute_difference_in_changes_between_members_as_percent_of_their_mean_size": 5.5}, "ωB97M-V in C-PCM against ωB97M-V": {"on_each_member's_sign": {"agree": 4, "disagree": 0}, "on_each_pair's_order": {"agree": 5, "disagree": 0, "too_close_to_tell": 1}, "mean_difference": 5.13, "mean_absolute_difference_as_percent_of_the_mean_size": 11.7, "mean_absolute_difference_in_changes_between_members_as_percent_of_their_mean_size": 28.6}}}, {"quantity": "the path's highest free energy above the separate reactants at 25 °C, in kJ/mol", "methods_and_checks": ["Each cluster is a free molecule, whose name gives the bond that breaks after a dash, or as atoms 1 and 2 of its SMILES, and one step's rate isn't a film's etch rate. The functionals' values are def2-TZVPD single points by PySCF 2.15.1, in SMD water unless another continuum is named, on B3LYP-D4's structures, which a learned potential proposed, and with B3LYP-D4's vibrations. Any CCSD(T) is Psi4 1.11's DLPNO, with MP2's correction to the basis limit and ωB97M-V's solvation. The separate reactants are the cluster alone, and the etchant with its waters, each at 1 mol/L but for water, which is pure. Every method's barrier is along the path whose top is the lowest found by ωB97M-V, though it may start from a minimum beside that path, and every method's highest free energy is on that same path, which needn't be the lowest by the other methods. These calculations missed their check against measurements. ωB97M-V's barriers are 13 kJ/mol (17%) off on average for molecules in water, and order 49 of 53 clearly different pairs rightly, but its differences are about as far off as the measured ones are large. Against films' etch rates it's 27 kJ/mol (30%) off for Si, Ge and their compounds, and 44 (54%) too low for metals' oxides. It orders only 24 of 35 clear pairs of films rightly, and wrongly makes nitride faster than silica in dilute HF, and Ge slower than Si in H₂O₂.", "The etchant's parts start together, and the cost of bringing them together from a dilute bath is left out."], "members": [{"member": "Si(OH)₂–O in the ring Si(OH)₂O(SiH₂O)", "ωB97M-V": 22.3, "PBE0-D3(BJ)": 21.3, "r²SCAN-D4": 13.6, "LC-ωPBE-D3(BJ)": 22.4, "ωB97M-V in C-PCM": 22.9}, {"member": "Si(OH)₂–O in the ring Si(OH)₂O(SiH₂O)₂", "ωB97M-V": 52.4, "PBE0-D3(BJ)": 52.7, "r²SCAN-D4": 45.9, "LC-ωPBE-D3(BJ)": 52.1, "ωB97M-V in C-PCM": 60.6}, {"member": "Si(OH)₂–O in the ring Si(OH)₂O(SiH₂O)₃", "ωB97M-V": 56.3, "PBE0-D3(BJ)": 59.9, "r²SCAN-D4": 50.8, "LC-ωPBE-D3(BJ)": 58.0, "ωB97M-V in C-PCM": 65.5}, {"member": "Si(OH)₂–O in the ring Si(OH)₂O(SiH₂O)₄", "ωB97M-V": 44.4, "PBE0-D3(BJ)": 46.4, "r²SCAN-D4": 36.5, "LC-ωPBE-D3(BJ)": 44.6, "ωB97M-V in C-PCM": 46.9}], "agreement": {"margin": 4.0, "all methods": {"on_each_member's_sign": {"agree": 4, "disagree": 0}, "on_each_pair's_order": {"agree": 5, "disagree": 0, "too_close_to_tell": 1}}, "PBE0-D3(BJ) against ωB97M-V": {"on_each_member's_sign": {"agree": 4, "disagree": 0}, "on_each_pair's_order": {"agree": 5, "disagree": 0, "too_close_to_tell": 1}, "mean_difference": 1.23, "mean_absolute_difference_as_percent_of_the_mean_size": 3.9, "mean_absolute_difference_in_changes_between_members_as_percent_of_their_mean_size": 14.1}, "r²SCAN-D4 against ωB97M-V": {"on_each_member's_sign": {"agree": 4, "disagree": 0}, "on_each_pair's_order": {"agree": 5, "disagree": 0, "too_close_to_tell": 1}, "mean_difference": -7.15, "mean_absolute_difference_as_percent_of_the_mean_size": 16.3, "mean_absolute_difference_in_changes_between_members_as_percent_of_their_mean_size": 10.0}, "LC-ωPBE-D3(BJ) against ωB97M-V": {"on_each_member's_sign": {"agree": 4, "disagree": 0}, "on_each_pair's_order": {"agree": 5, "disagree": 0, "too_close_to_tell": 1}, "mean_difference": 0.425, "mean_absolute_difference_as_percent_of_the_mean_size": 1.3, "mean_absolute_difference_in_changes_between_members_as_percent_of_their_mean_size": 5.5}, "ωB97M-V in C-PCM against ωB97M-V": {"on_each_member's_sign": {"agree": 4, "disagree": 0}, "on_each_pair's_order": {"agree": 5, "disagree": 0, "too_close_to_tell": 1}, "mean_difference": 5.13, "mean_absolute_difference_as_percent_of_the_mean_size": 11.7, "mean_absolute_difference_in_changes_between_members_as_percent_of_their_mean_size": 28.6}}}]}